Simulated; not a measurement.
{"formula": "LaGa2Al", "space_group": "C2/m", "property": "Bader charges", "method": {"name": "r²SCAN, with Bader's analysis of the density", "program": "our DFT code", "known_error": "In our tests on over 100 crystals, our DFT code's and VASP's mean charges of an element differed by 0.01 e in the median, and by about 0.3 e at most, in perchlorates, where our DFT code's match a calculation with all the electrons."}, "notes": ["Sites are numbered by element in the order of the structure's list, and are given only where an element's atoms differ by 0.05 e or more.", "A Bader charge is not an oxidation state: in a salt it's usually smaller, and in an alloy it also counts how the atoms share the space.", "Our own script averages the atoms' charges, and gives any maximum of the density on a bond between two like atoms of a non-metal or metalloid to those atoms.", "Electrons between the atoms, as in an electride, count as an atom's unless the density has a maximum there."], "values": {"mean_charges_e": {"La": 1.4, "Ga": -1.18, "Al": 0.97}, "charges_of_unlike_sites_e": {"Ga1": -1.14, "Ga2": -1.23}, "mean_basin_volumes_Å3": {"La": 23.7, "Ga": 24.7, "Al": 13.9}}, "structure": {"cell": {"a": 11.707, "b": 4.265, "c": 7.286, "beta": 107}, "sites": [["La", "4i", 0.109, 0, 0.2947], ["Ga", "4i", 0.3955, 0, 0.3916], ["Ga", "4i", 0.4032, 0, 0.0409], ["Al", "4i", 0.1859, 0, 0.8201]], "relaxed_in": "r²SCAN", "starting_structure": "a guess, made by putting other elements into another crystal's structure, and relaxing or resizing it with learned potentials"}, "ground_state": {"method": "r²SCAN", "program": "our DFT code", "energy_above_hull_meV_per_atom": 0, "magnetic_order": "none"}, "run_times": {"this_property": ["Our DFT code, r²SCAN single point with Bader charges (8 atoms, 576 k-points): 13 s on 16 vCPUs (AMD EPYC)."]}}